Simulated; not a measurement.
{"formula": "K2CdBr4", "space_group": "P2_1", "property": "effective masses", "method": {"name": "r²SCAN+rVV10 without spin–orbit coupling or phonons, as the bare bands' conductivity masses, averaged over each edge's carriers at 300 K", "program": "The DFT code and BoltzTraP2 26.3.1", "known_error": "In our tests against HSE06 with spin–orbit coupling, r²SCAN's mean masses were 8% off for the electrons of 12 semiconductors and 13% off for the holes of nine, which were mostly too light."}, "notes": ["A carrier's mass is the harmonic mean over directions.", "The distance to the next band is the least at one k-point, among the states within 0.1 eV of the edge.", "The remaining notes are on the crystal's structure and ground state.", "The gap of a halide in r²SCAN+rVV10 is typically 25 to 35% too narrow, by our tests."], "caution": "The crystal's structure or ground state is in some doubt; see the notes after the results.", "structure": {"cell": {"a": 7.555, "b": 7.569, "c": 8.744, "beta": 107.83}, "sites": [["K", "2a", 0.2184, 0, 0.0592], ["K", "2a", 0.2469, 0.9916, 0.56], ["Cd", "2a", 0.2421, 0.5283, 0.808], ["Br", "2a", 0.0225, 0.2721, 0.2624], ["Br", "2a", 0.0203, 0.2583, 0.7522], ["Br", "2a", 0.4335, 0.5769, 0.6117], ["Br", "2a", 0.4442, 0.605, 0.0991]], "relaxed_in": "r²SCAN+rVV10", "starting_structure": "a guess, made by putting other elements into another crystal's structure, and relaxing or resizing it with learned potentials"}, "values": {"electron_mass_mₑ": 0.46, "electron_masses_by_direction_mₑ": {"along b": 0.43, "at 8° from c": 0.45, "at 8° from the normal to the bc plane": 0.51}, "electron_density_of_states_mass_mₑ": 0.45, "effective_density_of_conduction_states_at_300_K_per_cm3": 7.5e+18, "conduction_bottom_at": "Γ", "distance_to_the_next_conduction_band_eV": 0.96, "hole_mass_mₑ": 1.5, "hole_masses_by_direction_mₑ": {"along b": 0.54, "along a": 18, "normal to the ab plane": 38}, "hole_density_of_states_mass_mₑ": 4.3, "effective_density_of_valence_states_at_300_K_per_cm3": 2.2e+20, "valence_top_at": "Γ", "distance_to_the_next_valence_band_eV": 0.0}, "ground_state": {"method": "r²SCAN+rVV10", "program": "dft", "energy_above_hull_meV_per_atom": 39, "magnetic_order": "none"}, "notes_on_the_results": {"notes": ["The remaining notes are on the crystal's structure and ground state.", "Learned potentials relaxed some other structures of this formula and put them higher, and DFT didn't calculate them, so one may still be lower."]}, "run_times": {"this_property": ["r²SCAN+rVV10 single point with band energies, 6 runs (14 atoms, 3×3×3 k-mesh): from 18 s (bands at 40 k-points) to 66 s (bands at 254 k-points) on 16 vCPUs (Intel Xeon), summing to 4.4 min.", "BoltzTraP2, band interpolation and Boltzmann transport (14 atoms, 8 bands, 588 irreducible k-points): 19 s on 4 vCPUs (AMD EPYC).", "Together these used 71 vCPU-minutes."]}}